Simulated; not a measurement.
{"formula": "HfSnBr6", "space_group": "P-31c", "property": "Bader charges", "method": {"name": "r²SCAN+rVV10, with Bader's analysis of the density", "program": "our DFT code", "known_error": "In our tests on over 100 crystals, our DFT code's and VASP's mean charges of an element differed by 0.01 e in the median, and by about 0.3 e at most, in perchlorates, where our DFT code's match a calculation with all the electrons."}, "notes": ["A Bader charge is not an oxidation state: in a salt it's usually smaller, and in an alloy it also counts how the atoms share the space.", "Our own script averages the atoms' charges, and gives any maximum of the density on a bond between two like atoms of a non-metal or metalloid to those atoms.", "The values leave out spin–orbit coupling.", "The remaining notes are on the crystal's structure and ground state.", "The gap of a halide in r²SCAN+rVV10 is typically 25 to 35% too narrow, by our tests.", "With spin–orbit coupling a gap in r²SCAN+rVV10 is usually too narrow, so it needn't be nearer the real one than the gap without."], "values": {"mean_charges_e": {"Hf": 2.3, "Sn": 1.22, "Br": -0.59}, "mean_basin_volumes_Å3": {"Hf": 12.6, "Sn": 22.9, "Br": 38.0}}, "structure": {"cell": {"a": 7.094, "c": 12.248}, "sites": [["Hf", "2c", "1/3", "2/3", 0.25], ["Sn", "2a", 0, 0, 0.25], ["Br", "12i", 0.0317, 0.3686, 0.1255]], "relaxed_in": "r²SCAN+rVV10", "starting_structure": "a guess, made by putting other elements into another crystal's structure, and relaxing or resizing it with learned potentials"}, "ground_state": {"method": "r²SCAN+rVV10", "program": "our DFT code", "energy_above_hull_meV_per_atom": 0, "magnetic_order": "none"}, "run_times": {"this_property": ["Our DFT code, r²SCAN+rVV10 single point with Bader charges (16 atoms, 75 k-points): 17 s on 4 vCPUs (AMD EPYC)."]}}